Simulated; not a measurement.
{"material": "amorphous Si₄₈Y₂₇Mg₂₅ oxide", "family": "silicate, aluminate and oxynitride glasses", "design": {"Al": 0, "Mg": 25, "Sr": 0, "La": 0, "Y": 27, "Sc": 0, "Ta": 0, "Ti": 0, "nitrogen": 0}, "nominal_atomic_percent": {"Si": 18.36, "Y": 10.32, "Mg": 9.56, "O": 61.76}, "method": "One small cell of this glass, which a learned potential quenched from the melt. r²SCAN in the DFT code relaxed the atoms without spin, in a cell whose volume the potential had set, and HSE06 was run on the result. A gap lies between a cell's highest filled and lowest empty levels at Γ, so tail and defect states count. The formation energy is from the elements' crystals and O₂ and N₂ molecules, with no correction. The quench is many orders of magnitude faster than any real melt's, and the glass has no hydrogen or pores, so a deposited film may be denser or lighter. This composition may crystallise or unmix when it is really melted.", "check_against_measurements": "None of these values has been checked against measurements.", "atoms_in_the_cell": {"Mg": 8, "O": 50, "Si": 15, "Y": 8}, "shows_crystalline_order": false, "formation_energy_ev_per_atom": -3.158, "r2scan_gap_ev": 4.06, "hse06_gap_ev": 5.086, "relaxation": {"converged": true, "steps": 8, "energy_change_ev": -0.136, "largest_force_left_ev_per_angstrom": 0.019}, "structure_from_the_learned_potential": {"cubic_cell_side_angstrom": 10.169, "positions_angstrom": {"Mg": [[0.733, 1.104, 0.415], [6.948, 8.672, 6.988], [9.143, 7.03, 9.313], [0.948, 8.263, 1.883], [3.7, 7.47, 6.812], [9.355, 2.556, 2.709], [0.792, 5.384, 4.334], [2.701, 3.363, 3.117]], "O": [[3.001, 0.263, 6.29], [4.822, 3.028, 2.649], [0.653, 6.498, 2.637], [3.857, 7.574, 4.781], [6.942, 6.938, 5.904], [2.723, 2.435, 4.765], [0.463, 1.216, 2.361], [6.812, 4.202, 5.932], [0.656, 4.381, 6.17], [4.794, 0.655, 4.418], [3.4, 0.96, 8.852], [3.92, 6.678, 2.333], [8.511, 1.858, 6.67], [5.55, 2.699, 0.124], [6.575, 8.489, 2.886], [0.082, 0.65, 4.935], [2.003, 5.056, 0.847], [9.378, 5.177, 0.846], [5.132, 8.547, 7.59], [7.745, 3.025, 1.678], [2.776, 5.104, 4.229], [0.851, 3.013, 9.901], [8.285, 8.623, 8.534], [8.121, 1.95, 4.138], [0.625, 7.6, 10.061], [5.356, 5.47, 4.308], [6.669, 5.07, 0.675], [0.626, 3.963, 2.797], [4.699, 5.601, 6.862], [9.955, 6.701, 5.489], [6.769, 0.529, 8.477], [1.526, 2.114, 7.451], [7.94, 9.656, 5.507], [3.019, 2.681, 1.047], [7.888, 5.502, 3.113], [1.788, 9.645, 0.607], [8.022, 7.251, 1.035], [4.576, 2.44, 6.444], [1.994, 6.357, 7.044], [5.54, 7.934, 0.514], [2.015, 9.449, 3.353], [9.677, 5.628, 8.072], [3.235, 4.281, 8.972], [1.431, 9.533, 8.134], [3.168, 7.88, 9.355], [4.659, 0.522, 1.416], [7.71, 3.396, 9.052], [9.693, 9.021, 3.069], [7.44, 9.761, 0.608], [9.315, 0.918, 9.427]], "Si": [[5.993, 5.628, 5.883], [8.089, 10.077, 9.271], [0.608, 5.2, 1.709], [2.29, 3.667, 10.1], [6.863, 8.422, 1.314], [0.444, 5.942, 6.788], [7.957, 5.685, 1.53], [8.67, 0.941, 5.325], [4.57, 2.112, 1.325], [1.724, 8.646, 9.491], [6.999, 3.45, 0.317], [0.586, 0.042, 3.494], [3.918, 6.226, 3.898], [3.786, 1.406, 5.399], [2.301, 0.721, 7.696]], "Y": [[9.803, 3.135, 7.998], [2.903, 4.071, 6.65], [6.638, 3.57, 3.731], [4.122, 6.236, 0.201], [8.323, 7.742, 4.268], [4.238, 9.203, 3.172], [4.861, 9.66, 9.348], [6.499, 2.472, 7.439]]}}, "structure_relaxed_by_dft": {"cubic_cell_side_angstrom": 10.169, "positions_angstrom": {"Mg": [[0.715, 1.081, 0.427], [6.894, 8.7, 6.964], [9.14, 7.063, 9.253], [0.927, 8.271, 1.871], [3.664, 7.477, 6.769], [9.375, 2.549, 2.725], [0.821, 5.416, 4.315], [2.704, 3.344, 3.154]], "O": [[2.981, 0.237, 6.307], [4.831, 3.004, 2.698], [0.688, 6.506, 2.625], [3.877, 7.563, 4.742], [6.932, 6.96, 5.894], [2.758, 2.444, 4.812], [0.486, 1.224, 2.376], [6.817, 4.22, 5.924], [0.666, 4.369, 6.163], [4.829, 0.662, 4.503], [3.334, 0.916, 8.881], [3.923, 6.625, 2.299], [8.509, 1.853, 6.682], [5.571, 2.681, 0.164], [6.567, 8.465, 2.862], [0.082, 0.675, 4.938], [1.989, 5.058, 0.81], [9.39, 5.172, 0.837], [5.077, 8.57, 7.542], [7.776, 2.997, 1.682], [2.802, 5.101, 4.235], [0.877, 2.975, 9.901], [8.248, 8.635, 8.502], [8.117, 1.975, 4.157], [0.6, 7.598, 10.048], [5.376, 5.465, 4.285], [6.689, 5.053, 0.696], [0.628, 3.984, 2.802], [4.697, 5.622, 6.824], [9.957, 6.688, 5.473], [6.747, 0.536, 8.448], [1.507, 2.096, 7.438], [7.924, 9.68, 5.494], [3.033, 2.699, 1.087], [7.922, 5.532, 3.101], [1.761, 9.633, 0.627], [8.041, 7.258, 1.003], [4.546, 2.401, 6.548], [1.984, 6.352, 7.019], [5.556, 7.902, 0.463], [2.052, 9.508, 3.385], [9.657, 5.632, 8.045], [3.279, 4.254, 8.996], [1.376, 9.524, 8.156], [3.143, 7.894, 9.368], [4.626, 0.524, 1.445], [7.711, 3.396, 9.061], [9.717, 9.038, 3.092], [7.405, 9.752, 0.58], [9.297, 0.907, 9.422]], "Si": [[5.999, 5.644, 5.865], [8.059, 10.08, 9.244], [0.619, 5.207, 1.703], [2.309, 3.647, 10.11], [6.855, 8.403, 1.29], [0.437, 5.921, 6.77], [7.983, 5.705, 1.516], [8.677, 0.953, 5.326], [4.577, 2.112, 1.363], [1.697, 8.653, 9.512], [7.017, 3.435, 0.336], [0.609, 0.055, 3.514], [3.94, 6.215, 3.866], [3.789, 1.392, 5.47], [2.264, 0.69, 7.702]], "Y": [[9.825, 3.101, 7.988], [2.909, 4.075, 6.621], [6.66, 3.601, 3.72], [4.107, 6.254, 0.176], [8.337, 7.772, 4.28], [4.262, 9.252, 3.231], [4.855, 9.655, 9.319], [6.507, 2.488, 7.434]]}}, "run_times": ["a learned potential's quench at 7 K/ps in LAMMPS, 4 melts to a run, 4 runs (398 to 400 atoms): 3,096 to 3,629 s each on 4 vCPUs (AMD EPYC, Intel Xeon).", "a learned potential's quench of 6 small cells in LAMMPS (81 atoms): 223 s on 4 vCPUs (AMD EPYC).", "r²SCAN relaxation, 6 runs (76 to 81 atoms): 20 to 50 s each on 16 vCPUs (Intel Xeon).", "r²SCAN single point, 6 runs (76 to 81 atoms): 7 to 13 s each on 16 vCPUs (Intel Xeon).", "HSE06 single point, 6 runs (76 to 81 atoms): 16 to 30 s each on 16 vCPUs (Intel Xeon)."]}